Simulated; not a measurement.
{"property": "how strain changes a point defect's energies", "host": "4H-SiC", "formula": "SiC", "defect": "B on a site of C paired with vanadium on a site of Si", "symbol": "B_C–V_Si", "method": "Plane-wave PAW DFT, in a supercell of 400 sites with one k-point at Γ, Gaussian smearing of 0.01 eV and no symmetry, at 0 K and without vibrations, dispersion or spin–orbit coupling. Each charge starts from its own lowest site, structure and spin, which a search of many sites, rebonded shapes and random moves had found in r²SCAN and HSE06, without strain and with an older build. HSE06 relaxed the atoms to 0.005 eV/Å without strain, and to 0.01 at each strain of the series. DD-r²SCAN and r²SCAN each moved the atoms again, without strain. Each method has its own lattice and elastic constants, and its cutoff's middle is 390 eV in HSE06, 450 eV in DD-r²SCAN and 450 eV in r²SCAN. DD-r²SCAN is a dielectric-dependent global hybrid on r²SCAN, whose 15.1% of exact exchange is the inverse of r²SCAN's optical permittivity. G₀W₀ gives only the slope of the host's gap, on r²SCAN's orbitals and lattice and among 6×6×2 k-points. Each relaxed cell was searched for lower electronic states, with an open shell's net spin held. A strained one starts from the unstrained structure and magnetic order, so another form may come lower under strain. Dipoles come from the stress less the perfect supercell's, averaged over the defect's own symmetry. Charged formation energies have Kumagai and Oba's correction, with r²SCAN's static permittivity and its slope in the strain. Their dipoles take the band edge's own slope, in place of the program's estimated offset.", "known_error": "Against measurements, and as a share of their mean size, HSE06 missed the volumes of 12 dopants in Si, Ge, GaAs and diamond by 20% on average, the pressure shifts of 16 levels in Si, Ge, GaAs and InP by 19%, and the traceless dipoles of 6 defects in Si and diamond by 26%, with every clear sign right. Most of those levels' shifts are largely the band's own. No other host was checked, and so no oxide or nitride.", "definitions": "Strain and stress are positive in tension. The conventional cell's a lies along x and its b in the plane of x and y, and tensors are listed as xx, yy, zz, yz, xz and xy. The elastic dipole is minus the formation energy's slope in the strain, with the atoms' chemical potentials fixed. The relaxation volume is that energy's slope in the pressure, where 1 Å³ is 6.24 meV/GPa. It's the crystal's change of volume at a fixed number of sites. An atom's listed neighbours are only its nearest, and may leave out bonds that are over about a tenth longer. A charged defect's values depend on where its electrons go, and have the Fermi level tied to the valence band's top unless they name the conduction band. Where a strain splits either edge, dipoles and slopes take its mean, while the series takes the highest valence state and the lowest conduction one. Under biaxial strain the crystal is a film on the named plane with a free face, and under uniaxial stress a bar along the named direction with free sides, both by linear elasticity. Slopes are for the printed orientation under each equivalent plane or direction. The series takes at each sign the one that lowers the energy most, as if the defect could turn. Each charge is oriented and turned by itself, so the difference of two charges' printed slopes needn't be a level's. The values hold only for the printed form and its copies under the host's symmetry. Any form on an unlike site or along an unlike bond (basal instead of along c, or the reverse) wasn't strained, though it can lie close in energy and have slopes of the other sign.", "notes": ["At the charge -2: In the search this pair lay above its separated parts at every Fermi level, so it isn't bound, and would last only while they can't move."], "host_crystal": {"space_group": "P6_3mc", "a_b_c_Å": {"HSE06": [3.073, 3.073, 10.056], "DD-r²SCAN": [3.069, 3.069, 10.048], "r²SCAN": [3.078, 3.078, 10.077]}, "volume_per_atom_Å3": {"HSE06": 10.28, "DD-r²SCAN": 10.25, "r²SCAN": 10.33}, "bulk_modulus_GPa": {"HSE06": 233, "DD-r²SCAN": 235, "r²SCAN": 227}, "elastic_constants_in_HSE06_GPa": {"C11": 528, "C12": 115, "C13": 58, "C33": 577, "C44": 171, "C66": 207}, "band_gap_eV": {"HSE06": 3.15, "DD-r²SCAN": 3.51, "r²SCAN": 2.61}, "gap_under_pressure_meV_per_GPa": {"HSE06": 2.4, "DD-r²SCAN": 3.0, "r²SCAN": 2.2, "G₀W₀": 4.4}, "dipole_to_add_per_unit_charge_for_the_conduction_band_in_HSE06_eV": [-2.6, -2.6, 6.7, 0.0, 0.0, 0.0]}, "states": [{"charge": 0, "net_spin_μB": 0, "structure_in_HSE06": {"point_group_within_0.1_Å": "3m", "in_words": "One V has 1 B at 1.93 Å and 3 C at 1.93 Å, and lies on a site of Si, which in the perfect crystal has 4 neighbours at a mean 1.88 Å. One B has 1 V at 1.93 Å and 3 Si at 1.95 Å, and lies on a site of C, which in the perfect crystal has 4 neighbours at a mean 1.88 Å.", "nearest_atoms_Å": ["V 0.00 0.00 -0.96", "B 0.00 0.00 0.96", "C 1.61 0.93 -1.49", "C 0.00 -1.86 -1.49", "C -1.61 0.93 -1.49", "Si 0.00 1.83 1.64", "Si 1.58 -0.92 1.64", "Si -1.58 -0.92 1.64"]}, "Bader_charges_and_volumes_in_HSE06": "V +1.49 e and 8.8 Å³; B -2.16 e and 15.7 Å³; the perfect host's C -2.87 e and 16.3 Å³; the perfect host's Si +2.87 e and 4.3 Å³", "elastic_dipole_eV": {"HSE06": [12.0, 12.0, 2.1, 0.0, 0.0, 0.0], "DD-r²SCAN": [12.3, 12.3, 2.4, 0.0, 0.0, 0.0], "r²SCAN": [12.0, 12.0, 2.5, 0.0, 0.0, 0.0]}, "relaxation_volume_Å3": {"HSE06": 5.9, "DD-r²SCAN": 6.1, "r²SCAN": 6.2}, "slopes_of_the_formation_energy": {"meV_per_%_of_biaxial_strain": {"(0 0 1)": {"HSE06": -235, "DD-r²SCAN": -242, "r²SCAN": -235}}, "meV_per_%_of_strain_under_uniaxial_stress": {"[1 0 0], [1 1 0], [0 1 0]": {"HSE06": -93, "DD-r²SCAN": -96, "r²SCAN": -94}}}}, {"charge": -1, "net_spin_μB": 1, "structure_in_HSE06": {"point_group_within_0.04_Å": "m", "in_words": "One V has 3 C at 1.97 to 1.98 Å and 1 B at 1.99 Å, and lies on a site of Si, which in the perfect crystal has 4 neighbours at a mean 1.88 Å. One B has 3 Si at 1.92 to 1.93 Å and 1 V at 1.99 Å, and lies on a site of C, which in the perfect crystal has 4 neighbours at a mean 1.88 Å. The largest moments, in μB, are 0.94 on V.", "nearest_atoms_Å": ["V 0.00 0.01 -0.99", "B 0.00 -0.01 1.00", "Si -1.57 -0.90 1.64", "Si 1.57 -0.90 1.64", "Si 0.00 1.81 1.62", "C 1.64 0.97 -1.53", "C 0.00 -1.89 -1.50", "C -1.64 0.97 -1.53"]}, "Bader_charges_and_volumes_in_HSE06": "V +1.48 e and 9.0 Å³; B -2.38 e and 16.2 Å³", "elastic_dipole_eV": {"HSE06": [13.2, 14.9, 8.1, -1.4, 0.0, 0.0], "DD-r²SCAN": [13.6, 15.3, 8.4, -1.4, 0.0, 0.0], "r²SCAN": [12.9, 14.5, 8.0, -1.4, 0.0, 0.0]}, "relaxation_volume_Å3": {"HSE06": 8.3, "DD-r²SCAN": 8.5, "r²SCAN": 8.3}, "relaxation_volume_with_the_Fermi_level_at_the_conduction_band_Å3": {"HSE06": 7.9, "DD-r²SCAN": 8.0, "r²SCAN": 7.9}, "slopes_of_the_formation_energy": {"meV_per_%_of_biaxial_strain": {"(0 0 1)": {"HSE06": -265, "DD-r²SCAN": -274, "r²SCAN": -260}}, "meV_per_%_of_strain_under_uniaxial_stress": {"[1 0 0]": {"HSE06": -95, "DD-r²SCAN": -99, "r²SCAN": -94}, "[1 1 0], [0 1 0]": {"HSE06": -110, "DD-r²SCAN": -114, "r²SCAN": -109}}}}, {"charge": -2, "net_spin_μB": 2, "structure_in_HSE06": {"point_group_within_0.04_Å": "3m", "in_words": "One V has 3 C at 2.03 Å and 1 B at 2.07 Å, and lies 0.19 Å from a site of Si, which in the perfect crystal has 4 neighbours at a mean 1.88 Å. One B has 3 Si at 1.89 Å and 1 V at 2.07 Å, and lies on a site of C, which in the perfect crystal has 4 neighbours at a mean 1.88 Å. The largest moments, in μB, are 1.73 on V.", "nearest_atoms_Å": ["V 0.00 0.00 -1.03", "B 0.00 0.00 1.03", "Si -1.55 -0.90 1.65", "Si 0.00 1.79 1.65", "Si 1.55 -0.90 1.65", "C 1.70 0.98 -1.53", "C 0.00 -1.96 -1.53", "C -1.70 0.98 -1.53"]}, "Bader_charges_and_volumes_in_HSE06": "V +1.40 e and 9.5 Å³; B -2.55 e and 16.7 Å³", "elastic_dipole_eV": {"HSE06": [16.9, 16.9, 13.8, 0.0, 0.0, 0.0], "DD-r²SCAN": [17.3, 17.3, 14.2, 0.0, 0.0, 0.0], "r²SCAN": [16.1, 16.1, 12.8, 0.0, 0.0, 0.0]}, "relaxation_volume_Å3": {"HSE06": 10.9, "DD-r²SCAN": 11.1, "r²SCAN": 10.6}, "relaxation_volume_with_the_Fermi_level_at_the_conduction_band_Å3": {"HSE06": 10.2, "DD-r²SCAN": 10.1, "r²SCAN": 9.9}, "slopes_of_the_formation_energy": {"meV_per_%_of_biaxial_strain": {"(0 0 1)": {"HSE06": -310, "DD-r²SCAN": -321, "r²SCAN": -299}}, "meV_per_%_of_strain_under_uniaxial_stress": {"[1 0 0], [1 1 0], [0 1 0]": {"HSE06": -123, "DD-r²SCAN": -128, "r²SCAN": -120}}}}], "levels": [{"transition": "(0/-1)", "above_the_valence_band_eV": {"HSE06": 2.07, "DD-r²SCAN": 2.22, "r²SCAN": 1.9}, "growth_of_its_distance_from_the_valence_band_meV_per_GPa": {"HSE06": 15, "DD-r²SCAN": 15, "r²SCAN": 13}, "growth_of_its_distance_from_the_conduction_band_meV_per_GPa": {"HSE06": -12, "DD-r²SCAN": -12, "r²SCAN": -11}}, {"transition": "(-1/-2)", "above_the_valence_band_eV": {"HSE06": 2.89, "DD-r²SCAN": 2.99, "r²SCAN": 2.58}, "growth_of_its_distance_from_the_valence_band_meV_per_GPa": {"HSE06": 16, "DD-r²SCAN": 17, "r²SCAN": 14}, "growth_of_its_distance_from_the_conduction_band_meV_per_GPa": {"HSE06": -14, "DD-r²SCAN": -14, "r²SCAN": -12}}], "agreement_of_the_methods": "Each of the defect's volumes and slopes has 3 methods. Of the 16 that aren't close to zero, they agree on every sign, and their range is a median 5% of the largest size. They agree on the order of the charges' volumes.", "series_in_HSE06": {"hydrostatic_pressure": {"volume_change_%": [-1.5, 0.0, 1.5], "pressure_GPa": [3.6, 0.0, -3.38], "band_gap_eV": [3.154, 3.146, 3.137], "charge_0": {"change_in_formation_energy_meV": [130, 0, -129], "mean_distance_from_V_to_its_3_nearest_C_Å": [1.92, 1.929, 1.938], "mean_distance_from_B_to_its_1_nearest_V_Å": [1.919, 1.929, 1.939]}, "charge_-1": {"change_in_formation_energy_meV": [182, 0, -179], "mean_distance_from_V_to_its_3_nearest_C_Å": [1.964, 1.974, 1.983], "mean_distance_from_B_to_its_3_nearest_Si_Å": [1.91, 1.919, 1.929]}, "charge_-2": {"change_in_formation_energy_meV": [238, 0, -236], "mean_distance_from_V_to_its_3_nearest_C_Å": [2.015, 2.026, 2.037], "mean_distance_from_B_to_its_3_nearest_Si_Å": [1.884, 1.893, 1.901]}, "(0/-1)_above_the_valence_band_eV": [2.118, 2.067, 2.016], "(-1/-2)_above_the_valence_band_eV": [2.947, 2.891, 2.834]}, "biaxial_strain_on_(0 0 1)": {"strain_%": [-2.0, -1.0, 0.0, 1.0, 2.0], "stress_GPa": [-13.71, -6.58, 0.0, 6.06, 11.62], "volume_change_per_unit_strain": 1.8, "band_gap_eV": [2.986, 3.073, 3.146, 3.145, 3.042], "rise_of_the_valence_top_beyond_its_mean_slope_meV": [14, 3, 0, 62, 158], "charge_0": {"change_in_formation_energy_meV": [462, 233, 0, -236, -472], "mean_distance_from_V_to_its_3_nearest_C_Å": [1.899, 1.914, 1.929, 1.944, 1.96], "mean_distance_from_B_to_its_1_nearest_V_Å": [1.917, 1.924, 1.929, 1.934, 1.939]}, "charge_-1": {"change_in_formation_energy_meV": [511, 261, 0, -327, -688], "mean_distance_from_V_to_its_3_nearest_C_Å": [1.941, 1.957, 1.974, 1.991, 2.008], "mean_distance_from_B_to_its_3_nearest_Si_Å": [1.887, 1.903, 1.919, 1.936, 1.953]}, "charge_-2": {"change_in_formation_energy_meV": [586, 302, 0, -435, -936], "mean_distance_from_V_to_its_3_nearest_C_Å": [1.989, 2.007, 2.026, 2.045, 2.064], "mean_distance_from_B_to_its_3_nearest_Si_Å": [1.862, 1.877, 1.893, 1.908, 1.924]}, "(0/-1)_above_the_valence_band_eV": [2.116, 2.094, 2.067, 1.976, 1.851], "(-1/-2)_above_the_valence_band_eV": [2.966, 2.932, 2.891, 2.783, 2.642]}, "uniaxial_stress_along_[1 0 0]_unless_another_is_named": {"strain_%": [-1.0, 0.0, 1.0], "stress_GPa": [-5.12, 0.0, 4.87], "volume_change_per_unit_strain": 0.71, "band_gap_eV": [3.04, 3.146, 3.068], "rise_of_the_valence_top_beyond_its_mean_slope_meV": [55, 0, 50], "charge_0": {"change_in_formation_energy_meV": [89, 0, -96], "mean_distance_from_V_to_its_3_nearest_C_Å": [1.923, 1.929, 1.935], "mean_distance_from_B_to_its_1_nearest_V_Å": [1.927, 1.929, 1.931]}, "charge_-1": {"direction": ["[1 0 0]", null, "[1 1 0]"], "change_in_formation_energy_meV": [36, 0, -163], "mean_distance_from_V_to_its_3_nearest_C_Å": [1.967, 1.974, 1.98], "mean_distance_from_B_to_its_3_nearest_Si_Å": [1.913, 1.919, 1.926]}, "charge_-2": {"change_in_formation_energy_meV": [10, 0, -225], "mean_distance_from_V_to_its_3_nearest_C_Å": [2.018, 2.026, 2.033], "mean_distance_from_B_to_its_3_nearest_Si_Å": [1.886, 1.893, 1.899]}, "(0/-1)_above_the_valence_band_eV": [2.014, 2.067, 2.001], "(-1/-2)_above_the_valence_band_eV": [2.864, 2.891, 2.829]}}, "run_times": ["HSE06 relaxation and search for lower states of the perfect supercell, in the DFT code (400 atoms): 36 s on one H200.", "HSE06 relaxation and search for lower states, in the DFT code, 3 runs (400 atoms): 45 to 72 s each on one H100.", "HSE06 relaxations and searches for lower states under strain of the perfect supercell, in the DFT code, 3 runs (400 atoms): 63 to 113 s each on one H200.", "HSE06 relaxations and searches for lower states under strain, in the DFT code, 3 runs (400 atoms): 243 to 508 s each on one H100.", "HSE06 relaxations and searches for lower states under strain of the perfect supercell, in the DFT code (400 atoms): 61 s on one H100.", "DD-r²SCAN relaxation and search for lower states of the perfect supercell, in the DFT code (400 atoms): 45 s on one H100.", "DD-r²SCAN relaxation and search for lower states, in the DFT code, 3 runs (400 atoms): 53 to 81 s each on one H100.", "r²SCAN relaxation and search for lower states of the perfect supercell, in the DFT code (400 atoms): 122 s on 16 vCPUs (AMD EPYC).", "r²SCAN relaxation and search for lower states, in the DFT code, 3 runs (400 atoms): 344 to 502 s each on 16 vCPUs (AMD EPYC 9755)."]}